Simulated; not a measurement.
{"formula": "CuRu2O6", "space_group": "P4_2/mnm", "property": "magnetocrystalline anisotropy and orbital moments", "method": {"name": "r²SCAN with spin–orbit coupling, by second variation with a local stand-in for r²SCAN's exchange–correlation kernel in the spins' response", "program": "dft", "known_error": "On 20 ferromagnetic metals in our tests, given their measured structures and orders, it had the measured easy direction for 15 and the anisotropy constant within a factor of two for 10, but another order can reverse its sign."}, "notes": ["These values belong to the calculated collinear order, which may well not be the real one, and another order would have others.", "The finest k-mesh has 1,600 points, with 109 empty bands and a smearing of 0.1 eV.", "An element's sites are numbered as they come in the structure.", "The remaining notes are on the crystal's structure and ground state.", "r²SCAN+U can choose the wrong magnetic order, or give one to a crystal that really has none."], "caution": "The crystal's structure or ground state is in some doubt; see the notes after the results.", "structure": {"cell": {"a": 4.506, "c": 9.156}, "sites": [["Cu", "2a", 0, 0, 0], ["Ru", "4e", 0, 0, 0.3323], ["O", "4f", 0.3067, 0.3067, 0], ["O", "8j", 0.2959, 0.2959, 0.3234]], "relaxed_in": "r²SCAN+U (U = 3 eV on Cu)", "starting_structure": "a guess, made by putting other elements into another crystal's structure, and relaxing or resizing it with learned potentials"}, "values": {"anisotropy_constant_MJ_per_m3": null}, "ground_state": {"method": "r²SCAN+U", "program": "dft", "energy_above_hull_meV_per_atom": 1, "magnetic_order": "ferrimagnetic"}, "notes_on_the_results": {"notes": ["None of the figures below is given as a value, since it is an oxide or a halide that comes out as a metal, which is often false and then spoils the anisotropy.", "Spin–orbit coupling is added to the collinear state by second variation. In r²SCAN the spin moments within atomic spheres are Cu 0.50 and 0.11; Ru 0.67 and −0.77; O1 0.10 and −0.06; O2 0.05 and −0.02 μB. This calculation leaves out the U, so its moments and gap differ from the ground state's. The magnetic atoms are taken to be those of Cu and Ru.", "The spins come out lying in the plane at right angles to c. Along c they cost 0.096 meV per magnetic atom more, so K = −0.49 MJ/m³, to within about 0.03 from the k-points and their smearing. The order has less symmetry than the crystal, and these directions are for one of its domains.", "Orbital moments within atomic spheres, in second variation, with the spins along c and then along [1 −1 0], and positive where parallel to the atom's spin: Cu 0.027 and 0.015; Ru −0.004 and −0.002; O1 0.000 and 0.003; O2 −0.003 and 0.002 μB.", "In the calculated order, spins are opposed in half of the Cu–Ru pairs at 3.04 Å and in none of the Ru–Ru pairs at 3.07 Å. The real crystal's pattern can be another.", "The remaining notes are on the crystal's structure and ground state.", "In its magnetic order, a distortion strains the crystal by up to 0.3% and shifts atoms by up to 0.03 Å, which is averaged out in the structure that is given.", "The crystal comes out as a metal with its U, which suits insulators: a U favours moments, and an order of charges or orbitals that would open a gap can be missed.", "The ground state leaves out spin–orbit coupling, which is strong on Ru, and can change or remove the moments, and with them the order and any gap."]}, "run_times": {"this_property": ["r²SCAN single point with force-theorem magnetic anisotropy, 2 runs (18 atoms, 200 k-points, spin-polarised): 76 s and 2.4 min (1,600-point k-mesh for the non-self-consistent bands) on 16 vCPUs (AMD EPYC).", "pymatgen, Ewald sums of magnetic dipoles: 1 s on 4 vCPUs (Intel Xeon).", "Together these used 58 vCPU-minutes."]}}